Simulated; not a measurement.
{"subject": "Segregation of B to the Σ11 (113)[1-10] symmetric tilt boundary of Cu (fcc)", "series": ["Guests at the Σ11 (113)[1-10] symmetric tilt boundary of Cu (fcc), in which the guest changes", "B at the grain boundaries of Cu (fcc), in which the boundary changes", "B at the Σ11 (113)[1-10] symmetric tilt boundary of fcc metals, in which the host changes"], "method": "Plane-wave PAW r²SCAN, at a cutoff of 450 eV, with no spin–orbit coupling, zero-point energy or entropy. The periodic cell has 176 sites and one guest for every 0.85 nm² of the boundary, 9.8 Å from its images. Its size is fixed, and its second boundary, whose atoms are held, is 12.0 Å away. The learned potential PET-MAD proposed forms at the boundary from 47 starts. r²SCAN relaxed 6 of those forms, mostly the likeliest to be lowest. The perfect crystal, in a cell of 108 sites, was searched likewise. The starts had the guest both on sites and in holes, and an atom that it replaces goes to the perfect crystal. A guest beside a vacancy wasn't tried, and a large one may lie lower there. Relaxations ran to 0.015 eV/Å, looser than the program's default, on 4 k-points with a Gaussian smearing of 0.25 eV. Each energy is a single point on 30 k-points, at a smearing of 0.15 eV, with a search for lower electronic states, extrapolated to no smearing. In those the program solves a few k-points and interpolates to the rest, which isn't its default, and the search's trials take a coarser mesh. The other cells' meshes are about as dense. The other methods are such single points on r²SCAN's lowest structures, scaled to their own volume of Cu: PBEsol (360 eV, lengths × 0.9964) and RPBE (360 eV, lengths × 1.0269). Neighbours are an element's atoms up to 1.25 times as far as its nearest. A segregation energy is a form's energy less that of the guest's lowest form in the perfect crystal, so a negative one means that the boundary binds it. Whether the guest would dissolve or precipitate isn't tested.", "known_errors": "In our tests on 14 cases in metals, twice the area moved the lowest segregation energy by 0.04 eV on average (6% of the mean size, and at most 0.20 eV), and the change in the work of separation by 0.05 eV on average (5% of the mean size, and at most 0.39 eV). Harder searches on other potentials found a form over 0.05 eV lower, in the bulk or at the boundary, in none of 40 random cases, and on the faces in 1 of 40.", "lab_check": "This sort missed its lab check, of segregation energies in metals. Differences between guests' enthalpies in one metal were off by 0.43 eV, or 139% of their measured size. The median of three of our higher-energy boundaries stood for a polycrystal. Ours is the lowest site's energy at 0 K, while a measurement is made hot, and averages over many sites.", "clean_boundary": {"method": "r²SCAN", "crystal": "fcc", "sigma": 11, "disorientation_deg": 50.48, "energy_J_m2": 0.348, "excess_volume_A": 0.14, "work_of_separation_J_m2": 3.36, "roomiest_hole_radius_A": 1.92, "roomiest_hole_radius_in_the_bulk_A": 1.79, "repeat_in_coincidence_cells": 1, "found_by": "A search of 2,376 trials on interatomic potentials, ranked by the learned PET-MAD, varied the grains' slide, the boundary's number of atoms and its repeat, at the crystal's composition. r²SCAN relaxed the lowest candidates, and this is the lowest of those that ended soundly, or the simplest that ties with it."}, "in_the_perfect_crystal": [{"form": "interstitial", "r²SCAN": {"nearest_site_of_the_clean_cell_A": 1.79, "guest_to_neighbours_A": {"Cu": [1.94, 1.94, 1.94, 1.94, 1.94, 1.94]}, "guest_Voronoi_volume_A3": 7.3, "largest_move_of_the_host_A": 0.15, "guest_Bader_charge_e": -0.25}}, {"form": "in place of Cu", "r²SCAN": {"site_without_the_guest": {"neighbours": "12 Cu at a mean 2.53 Å", "Voronoi_volume_A3": 11.4}, "guest_to_neighbours_A": {"Cu": [2.45, 2.45, 2.45, 2.46, 2.46, 2.46, 2.47, 2.47, 2.47, 2.47, 2.47, 2.48]}, "guest_Voronoi_volume_A3": 10.6, "largest_move_of_the_host_A": 0.07, "guest_Bader_charge_e": -0.37, "above_the_lowest_eV": 0.14}}], "at_the_boundary": [{"form": "interstitial, on the plane", "such_places_per_nm2": 9.43, "r²SCAN": {"nearest_site_of_the_clean_cell_A": 1.87, "guest_to_neighbours_A": {"Cu": [2.01, 2.02, 2.03, 2.03, 2.04, 2.04, 2.37, 2.38]}, "guest_Voronoi_volume_A3": 7.7, "largest_move_of_the_host_A": 0.14, "guest_Bader_charge_e": -0.34, "segregation_energy_eV": -1.19}}, {"form": "interstitial, 2.3 Å from the plane", "such_places_per_nm2": 18.87, "r²SCAN": {"nearest_site_of_the_clean_cell_A": 1.27, "guest_to_neighbours_A": {"Cu": [2.0, 2.01, 2.01, 2.01, 2.01, 2.02, 2.29]}, "guest_Voronoi_volume_A3": 7.6, "largest_move_of_the_host_A": 1.35, "guest_Bader_charge_e": -0.31, "segregation_energy_eV": -0.42}}, {"form": "in place of Cu, 1.2 Å from the plane", "such_places_per_nm2": 18.87, "r²SCAN": {"site_without_the_guest": {"neighbours": "11 Cu at a mean 2.52 Å", "Voronoi_volume_A3": 11.8}, "guest_off_that_site_A": 0.39, "guest_to_neighbours_A": {"Cu": [2.23, 2.23, 2.25, 2.25, 2.25, 2.26, 2.26, 2.39, 2.52]}, "guest_Voronoi_volume_A3": 9.6, "largest_move_of_the_host_A": 0.47, "guest_Bader_charge_e": -0.35, "segregation_energy_eV": -0.21}}, {"form": "interstitial, 1.6 Å from the plane", "such_places_per_nm2": 18.87, "r²SCAN": {"nearest_site_of_the_clean_cell_A": 1.72, "guest_to_neighbours_A": {"Cu": [1.94, 1.94, 1.95, 1.95, 1.95, 1.99]}, "guest_Voronoi_volume_A3": 7.5, "largest_move_of_the_host_A": 0.22, "guest_Bader_charge_e": -0.25, "segregation_energy_eV": -0.19}}, {"form": "interstitial, 1.3 Å from the plane", "such_places_per_nm2": 37.73, "r²SCAN": {"nearest_site_of_the_clean_cell_A": 1.47, "guest_to_neighbours_A": {"Cu": [1.94, 1.94, 1.95, 2.0, 2.09, 2.14, 2.38]}, "guest_Voronoi_volume_A3": 7.8, "largest_move_of_the_host_A": 0.49, "guest_Bader_charge_e": -0.26, "segregation_energy_eV": -0.14}}, {"form": "interstitial, 2.8 Å from the plane", "such_places_per_nm2": 18.87, "r²SCAN": {"nearest_site_of_the_clean_cell_A": 1.75, "guest_to_neighbours_A": {"Cu": [1.93, 1.94, 1.94, 1.94, 1.95, 1.95]}, "guest_Voronoi_volume_A3": 7.3, "largest_move_of_the_host_A": 0.18, "guest_Bader_charge_e": -0.25, "segregation_energy_eV": -0.02}}], "lowest_form": {"segregation_energy_eV": {"r²SCAN": -1.19, "PBEsol": -1.23, "RPBE": -0.97}, "agreement": "The methods agree on the sign. In r²SCAN, PBEsol and RPBE the boundary binds the guest. They span 0.26 eV, or 21% of the largest."}, "cohesion": {"method": "The cell is parted at the weakest cut that was found for the clean boundary (others may be as weak) by 13 Å of vacuum, with a dipole correction, and relaxed. The change in the work of separation is the guest's energy on the faces less that in its lowest form at the boundary (Rice and Wang's measure), so a positive one strengthens it and a negative one embrittles it. This is ideal brittle parting, with no plasticity, and it matters only as far as the guest gathers there. r²SCAN relaxed 3 of the potential's forms on the faces.", "lab_check": "This sort passed its lab check, of the sign of a guest's effect on cohesion in metals. Most of those measurements are loose, and the size of the change is unchecked.", "with_the_guest_in_its_lowest_form_on_or_just_under_either_face": {"form": "in place of Cu, 0.6 Å beneath the outermost plane of a face, though open to the vacuum", "r²SCAN": {"site_without_the_guest": {"neighbours": "7 Cu at a mean 2.48 Å"}, "guest_off_that_site_A": 0.6, "guest_to_neighbours_A": {"Cu": [2.1, 2.11, 2.12, 2.12, 2.18, 2.32, 2.35]}, "largest_move_of_the_host_A": 0.39, "guest_Bader_charge_e": -0.36, "change_in_work_function_eV": 0.01, "segregation_energy_eV": -0.88}, "change_in_work_of_separation_eV_per_guest": {"r²SCAN": 0.31, "PBEsol": 0.36, "RPBE": 0.43}, "at_this_coverage": {"r²SCAN": {"J_m2": 0.06, "percent_of_the_clean_work": 1.7}}, "agreement": "The methods agree on the sign. In r²SCAN, PBEsol and RPBE it raises the work of separation of the boundary. They span 0.12 eV, or 28% of the largest."}, "with_the_guest_left_where_that_cut_finds_it": {"form": "added, 0.2 Å beyond the outermost plane of a face", "r²SCAN": {"guest_to_neighbours_A": {"Cu": [1.97, 1.97, 2.03, 2.03, 2.29]}, "largest_move_of_the_host_A": 0.3, "guest_Bader_charge_e": -0.23, "change_in_work_function_eV": 0.1, "segregation_energy_eV": -0.85}, "change_in_work_of_separation_eV_per_guest": {"r²SCAN": 0.35, "PBEsol": 0.42, "RPBE": 0.43}, "at_this_coverage": {"r²SCAN": {"J_m2": 0.07, "percent_of_the_clean_work": 2.0}}, "agreement": "The methods agree on the sign. In r²SCAN, PBEsol and RPBE it raises the work of this parting, which isn't the easiest. They span 0.08 eV, or 19% of the largest."}}, "structure": {"about": "The lowest form at the boundary, relaxed in r²SCAN, in Å, from the guest outwards. The boundary is normal to z.", "cell": [[5.057, -8.386, 0.0], [5.057, 8.386, 0.0], [0.0, 0.0, 24.006]], "atoms": "B 0.00 0.00 0.00; Cu 1.34 1.50 -0.01; Cu -1.34 1.50 0.00; Cu -1.34 -0.91 1.23; Cu 1.33 -0.92 -1.23; Cu 1.34 -0.92 1.22; Cu -1.35 -0.91 -1.23; Cu 0.00 1.02 2.14; Cu -0.01 1.03 -2.14; Cu 0.00 -2.79 0.00; Cu 2.55 1.05 2.22; Cu 2.55 1.05 -2.23; Cu -2.56 1.05 2.22; Cu -2.56 1.06 -2.22; Cu 0.00 -1.25 3.34; Cu 0.00 3.36 1.20; Cu -0.01 3.36 -1.20; Cu -0.01 -1.25 -3.34; Cu -2.55 -2.81 0.00; Cu 2.55 -2.81 0.00; Cu -1.27 -3.15 -2.23; Cu 1.26 -3.16 2.23; Cu -3.81 1.41 0.00; Cu -1.27 -3.16 2.23; Cu 3.82 1.41 0.00; Cu 1.26 -3.16 -2.24; Cu 3.81 -0.87 -1.20; Cu -3.81 -0.87 1.20; Cu 3.82 -0.87 1.20; Cu -3.82 -0.87 -1.20; Cu 2.54 3.34 -1.21; Cu 2.55 3.34 1.20; Cu -2.55 3.34 1.20; Cu -2.55 3.34 -1.21; Cu 2.54 -1.25 3.35; Cu 2.53 -1.25 -3.36; Cu -2.54 -1.25 3.35; Cu -2.55 -1.25 -3.35; Cu 1.25 0.67 4.36; Cu -1.26 0.67 4.36; Cu 1.25 0.67 -4.37; Cu -1.27 0.67 -4.36; Cu 1.26 2.94 3.32; Cu -1.26 2.94 3.32; Cu 1.25 2.94 -3.32; Cu -1.27 2.94 -3.32; Cu 0.00 -5.05 1.20; Cu -0.01 -5.05 -1.20; Cu 0.00 5.61 0.00; Cu -0.01 -3.53 4.39; Cu -0.01 -3.53 -4.40; Cu -1.27 5.25 2.21; Cu 3.79 0.67 4.39; Cu 1.27 5.25 2.21; Cu 1.26 5.25 -2.21; Cu 3.78 0.67 -4.39; Cu -1.28 5.25 -2.22; Cu -3.80 0.67 4.39; Cu -3.80 0.67 -4.39; Cu 1.26 -1.63 5.48; Cu -1.27 -1.63 5.48; Cu 1.25 -1.63 -5.48; Cu -1.28 -1.63 -5.48; Cu -0.01 2.56 5.47; Cu -0.01 2.56 -5.47; Cu 2.53 -3.53 4.38; Cu 2.52 -3.53 -4.39; Cu -2.54 -3.53 4.39; Cu -2.54 -3.53 -4.39; Cu 1.26 -5.44 3.34; Cu -1.27 -5.44 3.34; Cu 1.25 -5.44 -3.35; Cu -1.27 -5.44 -3.35; Cu -0.01 0.28 6.53; Cu -0.01 4.86 4.37; Cu -0.02 0.28 -6.53; Cu -0.01 4.86 -4.38; Cu 2.52 2.56 5.48; Cu 2.51 2.57 -5.48; Cu -2.53 2.56 5.48; Cu -2.54 2.56 -5.48; Cu 3.79 -1.63 5.49; Cu 3.78 -1.63 -5.49; Cu -3.80 -1.63 5.49; Cu -3.81 -1.63 -5.49; Cu 2.51 0.28 6.53; Cu 2.51 0.28 -6.54; Cu -2.54 0.28 6.53; Cu -2.54 0.28 -6.53; Cu -0.01 -7.33 -2.22; Cu 0.00 -7.33 2.21; Cu 1.25 -3.91 6.54; Cu -1.28 -3.91 6.54; Cu 1.25 -3.91 -6.54; Cu -1.28 -3.91 -6.54; Cu 0.00 7.15 3.34; Cu -0.01 7.15 -3.35; Cu -0.02 -2.01 7.63; Cu -0.02 -2.01 -7.64; Cu -0.01 -5.82 5.48; Cu -0.01 -5.82 -5.49; Cu 1.25 4.47 6.53; Cu 1.25 4.47 -6.54; Cu -1.27 4.47 6.53; Cu -1.28 4.47 -6.54; Cu 1.25 2.18 7.63; Cu 1.24 2.18 -7.63; Cu -1.28 2.18 7.63; Cu -1.28 2.18 -7.63; Cu 2.51 -2.01 7.63; Cu 2.51 -2.01 -7.64; Cu -2.54 -2.01 7.63; Cu -2.55 -2.01 -7.64; Cu 1.24 -0.10 8.67; Cu -1.28 -0.10 8.67; Cu 1.24 -0.10 -8.68; Cu -1.28 -0.10 -8.68; Cu 3.77 -0.10 8.68; Cu 3.77 -0.10 -8.68; Cu -3.81 -0.10 8.68; Cu -3.81 -0.10 -8.68; Cu -0.02 4.09 8.68; Cu -0.02 4.09 -8.68; Cu -0.02 -4.30 8.68; Cu -0.02 -4.30 -8.68; Cu 2.51 4.09 8.68; Cu 1.25 -6.21 7.63; Cu 2.51 4.09 -8.68; Cu -1.28 -6.21 7.63; Cu 1.25 -6.21 -7.64; Cu -1.28 -6.21 -7.64; Cu -2.55 4.09 8.68; Cu -2.55 4.09 -8.68; Cu -0.02 6.37 7.64; Cu -0.02 6.37 -7.64; Cu -0.02 1.80 9.80; Cu -0.02 1.80 -9.80; Cu 1.24 -2.39 9.80; Cu -1.29 -2.39 9.80; Cu 1.24 -2.39 -9.80; Cu -1.29 -2.39 -9.80; Cu 2.51 1.80 9.80; Cu 2.50 1.80 -9.80; Cu -2.55 1.80 9.80; Cu -2.55 1.80 -9.81; Cu -0.01 -8.11 6.54; Cu -0.02 -8.11 -6.54; Cu -0.03 -0.48 10.81; Cu -0.03 -0.48 -10.81; Cu 2.50 -0.48 10.81; Cu 2.50 -0.48 -10.81; Cu -2.55 -0.48 10.81; Cu -2.55 -0.48 -10.81; Cu 1.24 3.72 10.81; Cu 1.24 3.72 -10.81; Cu -1.29 3.72 10.81; Cu -1.29 3.72 -10.81; Cu 1.24 5.99 9.80; Cu 1.24 5.99 -9.81; Cu -1.29 5.99 9.80; Cu -1.29 5.99 -9.81; Cu -0.02 -6.59 9.80; Cu -0.02 -6.59 -9.81; Cu 1.24 -4.67 10.81; Cu 1.24 -4.67 -10.81; Cu -1.29 -4.67 10.81; Cu -1.29 -4.67 -10.81; Cu 1.24 1.44 12.00; Cu -1.29 1.44 12.00; Cu -0.03 -2.75 12.00; Cu 2.50 -2.75 12.00; Cu -2.55 -2.75 12.00; Cu 3.77 1.44 12.00; Cu -3.82 1.44 12.00; Cu -0.03 5.64 12.00; Cu -0.03 7.91 10.81; Cu -0.03 7.91 -10.81"}, "run_times": ["relaxations with the learned potential PET-MAD, which propose the guest's sites, 3 runs (108 to 176 atoms): 211 to 450 s each on 16 vCPUs (AMD EPYC).", "r²SCAN relaxation, 6 runs (108 to 176 atoms): 95 to 264 s each on 8 vCPUs (AMD EPYC).", "r²SCAN single point, with a search for lower electronic states, in the DFT code, 2 runs (108 to 176 atoms): 354 to 761 s each on 16 vCPUs (AMD EPYC).", "r²SCAN single point, with a search for lower electronic states, in the DFT code, 6 runs (109 to 177 atoms): 45 to 63 s each on one H200.", "r²SCAN single point, with a search for lower electronic states, in the DFT code, 3 runs (108 to 177 atoms): 37 to 83 s each on one H100.", "PBEsol stresses of the perfect crystal, for its lattice, in the DFT code (1 atoms): 4 s on 16 vCPUs (AMD EPYC).", "PBEsol single point, with a search for lower electronic states, in the DFT code, 2 runs (108 to 109 atoms): 319 to 553 s each on 8 vCPUs (AMD EPYC).", "RPBE stresses of the perfect crystal, for its lattice, in the DFT code (1 atoms): 5 s on 16 vCPUs (AMD EPYC).", "RPBE single point, with a search for lower electronic states, in the DFT code, 2 runs (108 to 109 atoms): 466 to 573 s each on 8 vCPUs (AMD EPYC).", "r²SCAN relaxation, 7 runs (176 to 177 atoms): 11 to 15 s each on one H200.", "r²SCAN relaxation, 7 runs (175 to 177 atoms): 170 to 950 s each on 16 vCPUs (AMD EPYC, Intel Xeon).", "r²SCAN relaxation, 2 runs (176 atoms): 12 to 14 s each on one H100.", "PBEsol single point, with a search for lower electronic states, in the DFT code, 3 runs (176 to 177 atoms): 29 to 31 s each on one H100.", "PBEsol single point, with a search for lower electronic states, in the DFT code (176 atoms): 531 s on 16 vCPUs (AMD EPYC).", "RPBE single point, with a search for lower electronic states, in the DFT code, 2 runs (176 to 177 atoms): 25 to 33 s each on one H200.", "RPBE single point, with a search for lower electronic states, in the DFT code (176 atoms): 399 s on 16 vCPUs (AMD EPYC).", "r²SCAN single point, with a search for lower electronic states, in the DFT code, 2 runs (176 to 177 atoms): 657 to 855 s each on 32 vCPUs (AMD EPYC).", "PBEsol single point, with a search for lower electronic states, in the DFT code (176 atoms): 33 s on one H200.", "RPBE single point, with a search for lower electronic states, in the DFT code, 2 runs (176 to 177 atoms): 31 s each on one H100."]}